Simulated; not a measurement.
{"reaction": "WF6 + SiH3N(CH3)2 → W(N(CH3)2)F5 + SiH3F", "what": "Exchange of ligands in the gas: F on W changes places with N(CH3)2 on the Si of SiH3N(CH3)2.", "about": "One reaction of two uncharged molecules in the gas. The first is a precursor for atomic layer or chemical vapour deposition, a fragment of one or the product of its earlier exchanges, and the other a co-reactant, etchant, by-product or radical that it may meet. Such reactions run where doses overlap, and are only analogues of those on a surface. The reaction was listed by rule, so the same pair may react faster in another way, and its molecules may never have been made. Each is taken as a monomer, though some, such as BH3 and many of Al's, dimerise. Formulas show which atoms are joined, and no multiple bonds.", "method": {"program": "PySCF 2.15.1, in Gaussian basis sets with density fitting. Elements beyond Kr have scalar-relativistic core potentials, and lighter ones no relativity.", "search": "The learned potential OrbMol-v2 searched each molecule's shapes, conformers and spins. It sought the path from random guesses with the bonds half made, and by drawing the free molecules together, and followed each saddle down on both sides. Isomers of one complex are taken to interconvert freely.", "structures": "The lowest few forms of each molecule and the lowest path's saddles were relaxed in ωB97X-D3(BJ), in def2-TZVP with def2-SVP on C and H. So were that path's intermediates, and the reactants' complex and the deepest one where the potential binds them by over 34 kJ/mol, in one whole spin. That functional also gave the harmonic vibrations (by finite differences), the dipoles, the Mayer bond orders and the Hirshfeld charges, whose free atoms are spherical, spin-restricted Hartree–Fock ones.", "energies": "Single points on those structures in def2-TZVPD, with no counterpoise correction. ωB97M-V is the main method, and each molecule has the spin that is lowest in it. Open shells are unrestricted, and so is a singlet saddle, pair's complex or molecule with a partly filled d shell, where ωB97X-D3(BJ) finds that lower. Those states were tested for stability only in that functional, from which the others start. The d⁰ molecules of Cr, Ru and Os were tested too, unless a doubt says otherwise, but are taken as open shells only where all four functionals prefer that by 8 kJ/mol or more, since exact exchange favours it. Other singlet molecules are restricted and untested. r²SCAN has no exact exchange, and usually puts barriers too low. Spin–orbit coupling is left out, but for the levels of free O, OH and halogen atoms, which are from separate first-order PBE0 runs in our DFT code.", "CCSD(T)": "On restricted Hartree–Fock orbitals with a frozen core, in def2-TZVPP, plus MP2's change on going to def2-QZVPP. It isn't extrapolated to a complete basis. Transition metals' outer s and p shells, and the d shells of Ga to Br and In to I, are correlated in these valence bases with no counterpoise correction, which overbinds their saddles and complexes (by up to 26 kJ/mol, or 39%, in a few tests in MP2).", "thermal_terms": "Ideal gases at 1 bar, of rigid rotors with unscaled harmonic vibrations, each in one conformer. The entropy of modes under about 100 cm⁻¹ is damped by Grimme's formula. All the methods share these terms."}, "known_errors": ["Against measurements on small molecules, ωB97M-V missed three of our five marks. Its reaction enthalpies are off by 7 kJ/mol on average (8%) in 27 cases with no transition metal, which passed, and by 20 (24%) in 14 with one, which missed. Its 16 rates of abstraction are off threefold on average, which passed. Its 12 other rates are off twentyfold, and their changes between like cases by 106%, which missed. The worst are its only two of transition metals: Ti(NMe2)4 with NH3 is ten million times too slow, for no known reason, and Fe(CO)4 with H2, which changes spin, 20,000 times too fast. Its 20 activation energies are off by 7 kJ/mol (42%), which missed. In that order CCSD(T), which lacks that Ti case, is off by 6%, 16%, elevenfold, eightfold and 21%. Four more cases have no calculated rate. Nearly all the rates are of silanes and germanes, and none is of Mo, W, Ru, Rh or Ir, nor of an exchange between centres, a silylation, an addition to an oxo or a transfer of O.", "In 47 random cases with a rate, most of them small, a separate search from other random starts gave one over ten times higher in 1 (2%), by 300,000 times, and over ten times lower in 2.", "DFT refines only the potential's lowest saddle for a stage, unless that fails. "], "molecules": {"WF6": {"spin": "singlet", "reacting_bonds": ["W–F 1.84 Å, order 1.09"], "charges_e": ["W +0.99"], "dipole_D": 0.0, "symmetry_number": 24}, "SiH3N(CH3)2": {"spin": "singlet", "reacting_bonds": ["Si–N 1.72 Å, order 1.11"], "charges_e": ["Si +0.34"], "dipole_D": 1.06, "symmetry_number": 1}, "W(N(CH3)2)F5": {"spin": "singlet", "reacting_bonds": ["W–N 1.91 Å, order 1.33"], "charges_e": ["W +0.89"], "dipole_D": 5.59, "symmetry_number": 2}, "SiH3F": {"spin": "singlet", "reacting_bonds": ["Si–F 1.61 Å, order 1.06"], "charges_e": ["Si +0.43"], "dipole_D": 1.32, "symmetry_number": 3}}, "reaction_enthalpy_at_298_K_kJ_mol": {"ωB97M-V": -58.2, "PW6B95-D3(BJ)": -68.2, "PBE0-D3(BJ)": -60.1, "r²SCAN-D4": -58.9, "CCSD(T)": -79.1, "range": "20.9 kJ/mol, 32% of their mean size", "signs": "agree"}, "of_which_zero_point_kJ_mol": -0.8, "reaction_entropy_at_298_K_J_mol_K": 7.2, "ωB97M-V_reaction_free_energy_at_1_bar_kJ_mol": {"100 °C": -60.3, "200 °C": -60.1, "300 °C": -59.7, "400 °C": -59.3}, "paths": [{"whole_spin": "singlet", "tries": 128, "path": "The lowest found, which DFT didn't confirm whole, so it has no rate. A lower one may exist.", "stages": [{"no_saddle_in_DFT": "The potential has one between the reactants' complex and the products' complex. DFT converged one from it, but its descents didn't reach those minima.", "electronic_energy_of_the_potentials_saddle_over_the_free_reactants_kJ_mol": {"ωB97M-V": 14.6, "PW6B95-D3(BJ)": 9.7, "PBE0-D3(BJ)": 24.7, "r²SCAN-D4": 15.2, "range": "15.0 kJ/mol, 93% of their mean size", "signs": "agree"}}], "lowest_complexes_found": [{"what": "the reactants' complex", "enthalpy_over_the_free_reactants_at_298_K_kJ_mol": {"ωB97M-V": -26.0, "PW6B95-D3(BJ)": -27.1, "PBE0-D3(BJ)": -15.2, "r²SCAN-D4": -23.0, "range": "11.9 kJ/mol, 52% of their mean size", "signs": "agree"}, "entropy_at_298_K_J_mol_K": -191.2, "parting": ["W–F 1.90 Å, order 0.89", "Si–N 1.82 Å, order 0.84"], "forming": ["W–N 2.35 Å, order 0.48", "Si–F 2.49 Å, order 0.09"], "charge_on_the_first_reactants_atoms_e": -0.19}]}], "run_times": ["search over shapes, conformers and spins, with the learned potential OrbMol-v2, 4 runs (5 to 15 atoms): 13 to 47 s each on 4 vCPUs (AMD EPYC, Intel Xeon).", "ωB97X-D3(BJ) relaxations and vibrations, and single points in four functionals, in PySCF, 2 runs (7 to 15 atoms): 278 to 1,492 s each on 8 vCPUs (AMD EPYC).", "ωB97X-D3(BJ) relaxations and vibrations, and single points in four functionals, in PySCF, 2 runs (5 to 13 atoms): 30 to 245 s each on 4 vCPUs (AMD EPYC).", "search for a reaction's path, with the learned potential OrbMol-v2, 2 runs (20 atoms): 636 to 822 s each on 16 vCPUs (AMD EPYC).", "ωB97X-D3(BJ) saddle search and vibrations, and single points in four functionals, in PySCF (20 atoms): 9,860 s on 16 vCPUs (AMD EPYC).", "ωB97X-D3(BJ) relaxation of a complex, its vibrations, and single points in four functionals, in PySCF (20 atoms): 2,463 s on 16 vCPUs (AMD EPYC).", "CCSD(T) in a triple-zeta basis, and MP2 in that and a quadruple-zeta one, in PySCF (7 atoms): 630 s on 16 vCPUs (AMD EPYC).", "CCSD(T) in a triple-zeta basis, and MP2 in that and a quadruple-zeta one, in PySCF (13 atoms): 349 s on 8 vCPUs (AMD EPYC).", "CCSD(T) in a triple-zeta basis, and MP2 in that and a quadruple-zeta one, in PySCF (15 atoms): 3,610 s on 32 vCPUs (AMD EPYC).", "CCSD(T) in a triple-zeta basis, and MP2 in that and a quadruple-zeta one, in PySCF (5 atoms): 18 s on 4 vCPUs (AMD EPYC)."]}